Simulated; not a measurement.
{"formula": "FrHg3Cl7", "space_group": "C2/m", "property": "effective masses", "method": {"name": "r²SCAN+rVV10 without spin–orbit coupling or phonons, as the bare bands' conductivity masses, averaged over each edge's carriers at 300 K", "program": "The DFT code and BoltzTraP2 26.3.1", "known_error": "In our tests against HSE06 with spin–orbit coupling, r²SCAN's mean masses were 8% off for the electrons of 12 semiconductors and 13% off for the holes of nine, which were mostly too light."}, "notes": ["A carrier's mass is the harmonic mean over directions.", "The distance to the next band is the least at one k-point, among the states within 0.1 eV of the edge.", "Spin–orbit coupling on its heavy atoms can change the masses markedly.", "Coordinates of k are in the reciprocal axes of the conventional cell.", "The remaining notes are on the crystal's structure and ground state.", "Nearly all the compounds of Fr from which the hull is built are copies of like elements' compounds, so a missing competing phase is likelier than usual.", "The gap of a halide in r²SCAN+rVV10 is typically 25 to 35% too narrow, by our tests."], "caution": "The crystal's structure or ground state is in some doubt; see the notes after the results.", "structure": {"cell": {"a": 8.752, "b": 10.542, "c": 6.703, "beta": 91.89}, "sites": [["Fr", "2a", 0, 0, 0], ["Hg", "2b", 0, 0.5, 0], ["Hg", "4h", 0, 0.2663, 0.5], ["Cl", "2c", 0, 0, 0.5], ["Cl", "4i", 0.3518, 0, 0.2833], ["Cl", "8j", 0.1716, 0.2909, 0.2341]], "relaxed_in": "r²SCAN+rVV10", "starting_structure": "a guess, made by putting other elements into another crystal's structure, with its cell estimated from like compounds, by learned potentials and a fit to DFT's volumes"}, "values": {"electron_mass_mₑ": 0.5, "electron_masses_by_direction_mₑ": {"at 13° from [10−1]": 0.32, "along b": 0.61, "at 2° from [101]": 0.84}, "electron_density_of_states_mass_mₑ": 0.53, "effective_density_of_conduction_states_at_300_K_per_cm3": 9.7e+18, "conduction_bottom_at": "Γ", "distance_to_the_next_conduction_band_eV": 1.26, "hole_mass_mₑ": 2.8, "hole_masses_by_direction_mₑ": {"at 9° from c": 2.0, "along b": 2.5, "at 9° from the normal to the bc plane": 6.1}, "hole_density_of_states_mass_mₑ": 6.5, "effective_density_of_valence_states_at_300_K_per_cm3": 4.1e+20, "valence_top_at": "zone-boundary point k = (0.5, 0.5, 0)", "distance_to_the_next_valence_band_eV": 0.0}, "ground_state": {"method": "r²SCAN+rVV10", "program": "dft", "energy_above_hull_meV_per_atom": 25, "magnetic_order": "none"}, "notes_on_the_results": {"notes": ["The remaining notes are on the crystal's structure and ground state.", "The crystal's strongest bonds, judged by their lengths, formed layers before its relaxation, and now form a three-dimensional network."]}, "run_times": {"this_property": ["r²SCAN+rVV10 single point with band energies, 6 runs (11 atoms, 36 k-points): from 11 s (bands at 100 k-points) to 32 s (bands at 287 k-points) on 16 vCPUs, summing to 2.3 min.", "BoltzTraP2, band interpolation and Boltzmann transport (11 atoms, 6 bands, 663 irreducible k-points): 21 s on 4 vCPUs (Intel Xeon).", "Together these used 38 vCPU-minutes."]}}